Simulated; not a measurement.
{"series": "Adsorption of the hydrides of C, N, O and F on fluorinated monoclinic ZrO₂(001), with 7.5 bridging F per nm²", "what_changes": "the element", "about": "These values are gathered from the members' own records, and the series may have further members that aren't given here. A pair of members is compared in the methods that have both. The methods disagree on it if two put it in opposite orders, each by more than any stated margin, and it's otherwise too close to tell if one is within that margin. Signs are counted likewise. A percentage is null where the mean size is within the margin. Agreement between methods doesn't show that they're right.", "quantities": [{"quantity": "adsorption energy, in eV", "methods_and_checks": ["Plane-wave PAW DFT, with one adsorbate in a periodic slab's cell. A learned potential proposed the poses, r²SCAN+rVV10 relaxed the best, and the other functionals took its lowest structure, which they relaxed again on metals and left as it was elsewhere, so another form may be lower in them. Each value is for the lowest structure found in which the adsorbate stays whole, counted from the clean slab and the free adsorbate, and is negative for binding. A member that reacted in every start, or in effect in its lowest structure, is missing. Reactions weren't searched for and no barrier was calculated, so a member with no remark on a lower product may be only metastable too. Members can also differ in their cell, as each one's coverage shows, and unlike surfaces in their slab's thickness and in how fully they're ended."], "members": [{"member": "CH4", "note": "0.9 per nm²; C partly bonded to the surface's Zr at 3.10 Å; its class is unchecked against measurements", "r²SCAN+rVV10": -0.28, "rev-vdW-DF2": -0.2, "RPBE-D3": -0.21, "HSE06-D3": -0.28, "ωB97M-V": -0.29}, {"member": "NH3", "note": "0.9 per nm²; N bonded to the surface's Zr at 2.37 Å, hydrogen-bonded; its class is unchecked against measurements", "r²SCAN+rVV10": -1.47, "rev-vdW-DF2": -1.34, "RPBE-D3": -1.26, "HSE06-D3": -1.44, "ωB97M-V": -1.48}, {"member": "H2O", "note": "0.9 per nm²; O bonded to the surface's Zr at 2.30 Å, hydrogen-bonded; its class is unchecked against measurements", "r²SCAN+rVV10": -1.25, "rev-vdW-DF2": -1.1, "RPBE-D3": -0.94, "HSE06-D3": -1.15, "ωB97M-V": -1.25}], "agreement": {"margin": 0.05, "all methods": {"on_each_member's_sign": {"agree": 3, "disagree": 0}, "on_each_pair's_order": {"agree": 3, "disagree": 0}}, "rev-vdW-DF2 against r²SCAN+rVV10": {"on_each_member's_sign": {"agree": 3, "disagree": 0}, "on_each_pair's_order": {"agree": 3, "disagree": 0}, "mean_difference": 0.12, "mean_absolute_difference_as_percent_of_the_mean_size": 12.0, "mean_absolute_difference_in_changes_between_members_as_percent_of_their_mean_size": 5.9}, "RPBE-D3 against r²SCAN+rVV10": {"on_each_member's_sign": {"agree": 3, "disagree": 0}, "on_each_pair's_order": {"agree": 3, "disagree": 0}, "mean_difference": 0.197, "mean_absolute_difference_as_percent_of_the_mean_size": 19.7, "mean_absolute_difference_in_changes_between_members_as_percent_of_their_mean_size": 20.2}, "HSE06-D3 against r²SCAN+rVV10": {"on_each_member's_sign": {"agree": 3, "disagree": 0}, "on_each_pair's_order": {"agree": 3, "disagree": 0}, "mean_difference": 0.0433, "mean_absolute_difference_as_percent_of_the_mean_size": 4.3, "mean_absolute_difference_in_changes_between_members_as_percent_of_their_mean_size": 8.4}, "ωB97M-V against r²SCAN+rVV10": {"on_each_member's_sign": {"agree": 3, "disagree": 0}, "on_each_pair's_order": {"agree": 3, "disagree": 0}, "mean_difference": -0.00667, "mean_absolute_difference_as_percent_of_the_mean_size": 0.7, "mean_absolute_difference_in_changes_between_members_as_percent_of_their_mean_size": 0.8}}}]}